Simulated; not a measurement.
{"series": "Thermal ALD on δ-Ni₂Si(100) from NiCp(NO)", "what_changes": "the co-reactant", "about": "These values are gathered from the members' own records, and the series may have further members that aren't given here. A pair of members is compared in the methods that have both. The methods disagree on it if two put it in opposite orders, each by more than any stated margin, and it's otherwise too close to tell if one is within that margin. Signs are counted likewise. A percentage is null where the mean size is within the margin. Agreement between methods doesn't show that they're right.", "quantities": [{"quantity": "the lowest temperature at which the film grows, limited or not, in K", "methods_and_checks": ["Our own mean-field simulations of thermal ALD on one face of the film, every 25 °C from 50 to 650 °C, with rate constants from plane-wave DFT: rev-vdW-DF2's structures and vibrations, and each functional's single points. Doses are 10 Pa of the precursor for 2 s and 100 Pa of each co-reactant for 10 s. optB88-vdW is close kin to rev-vdW-DF2, and RPBE has no dispersion, which can give a molecule a false barrier to landing. The model has only the film's own surface and buries free carbon only where a quantity says so, so it can miss the decomposition that ends a real window. It assumes that by-products never return, so that an uphill cycle can run, that a dose of Si or B limits itself, and that just one layer of a compound film can react in a cycle, and mixes freely. It also assumes that H and a co-reactant's own species don't crowd the precursor's, though in DFT's layers they do. Many windows rest on that, so a note gives rev-vdW-DF2's value with shared crowding where it differs. Each cycle has its own list of steps, whose choice can change a carbon-bearing precursor's growth hundreds of times, and decide whether there is any. A full layer can jam, since a step's products need their whole size in it, which can give a false lack of growth. Growth can be very sensitive to those sizes: making one residue 7% smaller cut one cycle's a hundredfold, and giving fragments that differ only in H their own sizes, in place of one, moved some onsets by over 200 K, in several functionals alike. Growth counts as the film's where it's near its composition, the precursor doesn't go on depositing with its residues, and no one foreign solid stays favoured, with over one atom a nm² of its foreign elements on the face, through all the doses (in unlimited growth, the precursor's) of the last cycle, or of most of the last ones where they swing. One usually is after some dose, so a real film may be impure. Growth doesn't count as self-limited where a longer dose of the precursor, or of a co-reactant with Al or Zn, was found to raise the deposit steeply, to several layers. All four functionals put every checked deposition from a halide, a carbonyl or RuO4 too far uphill, by about half of its enthalpy's mean size, so a lack of growth, or etching, may be false even where they agree. This model missed our pass mark against published processes (70% of each outcome right, and temperatures within 50 K, better than guessing their median and 75% in order). So did an earlier version, whose cases guided its changes. It ran at its own doses, on flat faces, and is fitted to no case, but wasn't built blind to any. Growth counted, self-limited or not, at any temperature that the paper tried, unless one foreign solid stayed favoured. The figures are rev-vdW-DF2's. Its new cases are too few for a pass. Of 6 processes that grew the metal, it grew it in 3, but all of those are just old cases with one more dose. In 6 that grew an oxide or a nitride, it grew no metal, but nothing else either. For 7 precursors, its temperatures of decomposition were a mean 219 K from the published ones (42% of the absolute temperature; +162 K with its sign), or 120 K (23%; +40 K) if their carbon can become graphite, against 85 K for guessing their median. Many of the published ones are only upper bounds, and one is disputed. On the old cases, which are no test of the changes, it grew the metal in 19 of the 24 that did (RPBE in 4, and rev-vdW-DF2 in 2 if every adsorbate crowds every other), and wrongly in 3 of the 11 that didn't. It was off by 78 K (16%; +58 K) in 18 lowest reported temperatures of growth, against 47 K for guessing, and by 267 K (50%; +255 K) in 8 of decomposition, or 126 K (24%; +37 K) with graphite, against 86 K. Temperatures outside 50 to 650 °C count as those ends, and without graphite 9 of the 15 precursors didn't decompose below 650 °C. Most of the processes that grew the metal burn the ligands of Ru, Rh or Ir, and none confirms the model's growth from a chloride, or of a silicide or an aluminide. The model also missed our pass mark on published processes for Co, Cu, Ni, Pt, W and four nitrides, with no silicide or aluminide among them. They were listed beforehand, but the model was then changed after runs on closely related cycles, and a few weren't calculated. In rev-vdW-DF2 it grew the metal in 13 of 15 that did (7 if every adsorbate crowds every other, and 4 in RPBE), though two of those were only a Cu precursor's own decomposition. The count stayed at 13 until more of nitrogen's steps were added, which made it 14, but that came after these results had been seen, so the gain is no test. It grew the metal in just 2 of 12 more that had been set aside as poorer tests. It grew a conducting nitride in 2 of 10 that did, and only from 450 °C. Of 28 that gave an oxide, another nitride or nothing, it wrongly grew the conductor in 11 (4 with that crowding), and nothing in 14. With O₂ or O₃ as the only co-reactant, all 12 processes of Co, Cu, Ni and W really gave oxides, but it gave the metal in 7. It was off by a mean 122 K (23% of the absolute temperature; +89 K with its sign) in 11 lowest reported temperatures of growth, most of all on the nitrides, against 79 K for guessing their median. In 11 temperatures of decomposition, many only bounds and none on Cu or Ni, it was off by 264 K (51%; +264 K), or 135 K (26%; +84 K) with graphite, against 66 K. Those figures count as 650 °C the 2 that didn't grow below that, and the 7 that didn't decompose (1 with graphite)."], "members": [{"member": "Si2Cl6 and then H2", "note": "None up to 923 K in RPBE. With shared crowding, none. The cycles already deposit from 373 K in rev-vdW-DF2 (solid SiO2), 398 K in r²SCAN+rVV10 (solid SiO2) and 398 K in optB88-vdW (solid SiO2), and only the favouring of that solid keeps this from counting. How much of it would form wasn't calculated. At 275 °C rev-vdW-DF2 favours solid C after NiCp(NO), by 0.43 eV an atom; and C after Si2Cl6, by 0.52 eV an atom. The model keeps such atoms on top, for another dose to remove, so a real film may be less pure, or that solid. As the precursor lands, a ligand already lets go of much of its hold on the metal, so its binding includes that, and its first barriers aren't those of the whole molecule. Whether a search finds such a form is partly chance, and can make similar precursors' binding differ by over 2 eV. The precursor's carbon has no sink in the model's main runs, so any that stays shuts the face, and limits the growth by assumption. A lack of deposition by the precursor alone, or a window's upper end, is therefore no sign that it's stable. In the other limit, if its carbon can also become graphite with no barrier, which may be too easy, the precursor alone first goes on depositing at 475 °C in rev-vdW-DF2. Only bare C atoms and chains become graphite, so any other fragments can jam the face, and delay that by over 100 K. In rev-vdW-DF2 at 275 °C more of the metal goes into Ni31Si12 than into Ni2Si. It counts as the film because the whole deposit is within 9 at.% of its composition. At 125 °C in r²SCAN+rVV10; 375 °C in optB88-vdW the cycles don't settle, but swing, and their mean is given. Such swings need the model's uniform layer, and may not be real. In rev-vdW-DF2 at 200 to 225 °C a dose converts or removes nearly all of the main solid in the one layer within reach, so with a deeper reach it might go on.", "rev-vdW-DF2": 423.0, "r²SCAN+rVV10": 448.0, "optB88-vdW": 448.0}, {"member": "Si2H6", "note": "None up to 923 K in rev-vdW-DF2, r²SCAN+rVV10, optB88-vdW and RPBE. As the precursor lands, a ligand already lets go of much of its hold on the metal, so its binding includes that, and its first barriers aren't those of the whole molecule. Whether a search finds such a form is partly chance, and can make similar precursors' binding differ by over 2 eV. The precursor's carbon has no sink in the model's main runs, so any that stays shuts the face, and limits the growth by assumption. A lack of deposition by the precursor alone, or a window's upper end, is therefore no sign that it's stable. In the other limit, if its carbon can also become graphite with no barrier, which may be too easy, the precursor alone first goes on depositing at 475 °C in rev-vdW-DF2. Only bare C atoms and chains become graphite, so any other fragments can jam the face, and delay that by over 100 K. Near or below the simulated amounts of Si*, DFT's layers rebuild the face or react, so their saturation is unsure, and a real face may go on reacting."}, {"member": "Si3H8", "note": "None up to 923 K in rev-vdW-DF2, r²SCAN+rVV10, optB88-vdW and RPBE. As the precursor lands, a ligand already lets go of much of its hold on the metal, so its binding includes that, and its first barriers aren't those of the whole molecule. Whether a search finds such a form is partly chance, and can make similar precursors' binding differ by over 2 eV. The precursor's carbon has no sink in the model's main runs, so any that stays shuts the face, and limits the growth by assumption. A lack of deposition by the precursor alone, or a window's upper end, is therefore no sign that it's stable. In the other limit, if its carbon can also become graphite with no barrier, which may be too easy, the precursor alone first goes on depositing at 475 °C in rev-vdW-DF2. Only bare C atoms and chains become graphite, so any other fragments can jam the face, and delay that by over 100 K. Near or below the simulated amounts of Si*, DFT's layers rebuild the face or react, so their saturation is unsure, and a real face may go on reacting."}, {"member": "SiCl4 and then H2", "note": "None up to 923 K in RPBE. With shared crowding, none. The cycles already deposit from 373 K in rev-vdW-DF2 (solid SiO2), 398 K in r²SCAN+rVV10 (solid SiO2) and 423 K in optB88-vdW (solid SiO2), and only the favouring of that solid keeps this from counting. How much of it would form wasn't calculated. At 275 °C rev-vdW-DF2 favours solid C after NiCp(NO), by 0.44 eV an atom; and C after SiCl4, by 0.52 eV an atom. The model keeps such atoms on top, for another dose to remove, so a real film may be less pure, or that solid. As the precursor lands, a ligand already lets go of much of its hold on the metal, so its binding includes that, and its first barriers aren't those of the whole molecule. Whether a search finds such a form is partly chance, and can make similar precursors' binding differ by over 2 eV. The precursor's carbon has no sink in the model's main runs, so any that stays shuts the face, and limits the growth by assumption. A lack of deposition by the precursor alone, or a window's upper end, is therefore no sign that it's stable. In the other limit, if its carbon can also become graphite with no barrier, which may be too easy, the precursor alone first goes on depositing at 475 °C in rev-vdW-DF2. Only bare C atoms and chains become graphite, so any other fragments can jam the face, and delay that by over 100 K. In rev-vdW-DF2 at 275 °C more of the metal goes into Ni3Si than into Ni2Si. It counts as the film because the whole deposit is within 9 at.% of its composition. At 125 °C in r²SCAN+rVV10 the cycles don't settle, but swing, and their mean is given. Such swings need the model's uniform layer, and may not be real. In rev-vdW-DF2 at 200 and 250 °C a dose converts or removes nearly all of the main solid in the one layer within reach, so with a deeper reach it might go on.", "rev-vdW-DF2": 423.0, "r²SCAN+rVV10": 448.0, "optB88-vdW": 473.0}, {"member": "SiH2Cl2", "note": "None up to 923 K in rev-vdW-DF2, r²SCAN+rVV10, optB88-vdW and RPBE. The cycles already deposit from 323 K in r²SCAN+rVV10 (solid Si3N4), and only the favouring of that solid keeps this from counting. How much of it would form wasn't calculated. As the precursor lands, a ligand already lets go of much of its hold on the metal, so its binding includes that, and its first barriers aren't those of the whole molecule. Whether a search finds such a form is partly chance, and can make similar precursors' binding differ by over 2 eV. The precursor's carbon has no sink in the model's main runs, so any that stays shuts the face, and limits the growth by assumption. A lack of deposition by the precursor alone, or a window's upper end, is therefore no sign that it's stable. In the other limit, if its carbon can also become graphite with no barrier, which may be too easy, the precursor alone first goes on depositing at 475 °C in rev-vdW-DF2. Only bare C atoms and chains become graphite, so any other fragments can jam the face, and delay that by over 100 K. "}, {"member": "SiH2I2", "note": "None up to 923 K in rev-vdW-DF2, r²SCAN+rVV10, optB88-vdW and RPBE. As the precursor lands, a ligand already lets go of much of its hold on the metal, so its binding includes that, and its first barriers aren't those of the whole molecule. Whether a search finds such a form is partly chance, and can make similar precursors' binding differ by over 2 eV. The precursor's carbon has no sink in the model's main runs, so any that stays shuts the face, and limits the growth by assumption. A lack of deposition by the precursor alone, or a window's upper end, is therefore no sign that it's stable. In the other limit, if its carbon can also become graphite with no barrier, which may be too easy, the precursor alone first goes on depositing at 475 °C in rev-vdW-DF2. Only bare C atoms and chains become graphite, so any other fragments can jam the face, and delay that by over 100 K. Near or below the simulated amounts of Si*, DFT's layers rebuild the face or react, so their saturation is unsure, and a real face may go on reacting."}, {"member": "SiH3CH3", "note": "None up to 923 K in rev-vdW-DF2, r²SCAN+rVV10, optB88-vdW and RPBE. The cycles already deposit from 348 K in r²SCAN+rVV10 (solid Si3N4), and only the favouring of that solid keeps this from counting. How much of it would form wasn't calculated. As the precursor lands, a ligand already lets go of much of its hold on the metal, so its binding includes that, and its first barriers aren't those of the whole molecule. Whether a search finds such a form is partly chance, and can make similar precursors' binding differ by over 2 eV. The precursor's carbon has no sink in the model's main runs, so any that stays shuts the face, and limits the growth by assumption. A lack of deposition by the precursor alone, or a window's upper end, is therefore no sign that it's stable. In the other limit, if its carbon can also become graphite with no barrier, which may be too easy, the precursor alone first goes on depositing at 475 °C in rev-vdW-DF2. Only bare C atoms and chains become graphite, so any other fragments can jam the face, and delay that by over 100 K. Near or below the simulated amounts of Si*, DFT's layers rebuild the face or react, so their saturation is unsure, and a real face may go on reacting."}, {"member": "SiH3Cl", "note": "None up to 923 K in rev-vdW-DF2, r²SCAN+rVV10, optB88-vdW and RPBE. As the precursor lands, a ligand already lets go of much of its hold on the metal, so its binding includes that, and its first barriers aren't those of the whole molecule. Whether a search finds such a form is partly chance, and can make similar precursors' binding differ by over 2 eV. The precursor's carbon has no sink in the model's main runs, so any that stays shuts the face, and limits the growth by assumption. A lack of deposition by the precursor alone, or a window's upper end, is therefore no sign that it's stable. In the other limit, if its carbon can also become graphite with no barrier, which may be too easy, the precursor alone first goes on depositing at 475 °C in rev-vdW-DF2. Only bare C atoms and chains become graphite, so any other fragments can jam the face, and delay that by over 100 K. Near or below the simulated amounts of Si* and SiCl*, DFT's layers rebuild the face or react, so their saturation is unsure, and a real face may go on reacting."}, {"member": "SiH3N(CH3)2", "note": "None up to 923 K in rev-vdW-DF2, r²SCAN+rVV10, optB88-vdW and RPBE. As the precursor lands, a ligand already lets go of much of its hold on the metal, so its binding includes that, and its first barriers aren't those of the whole molecule. Whether a search finds such a form is partly chance, and can make similar precursors' binding differ by over 2 eV. The precursor's carbon has no sink in the model's main runs, so any that stays shuts the face, and limits the growth by assumption. A lack of deposition by the precursor alone, or a window's upper end, is therefore no sign that it's stable. In the other limit, if its carbon can also become graphite with no barrier, which may be too easy, the precursor alone first goes on depositing at 475 °C in rev-vdW-DF2. Only bare C atoms and chains become graphite, so any other fragments can jam the face, and delay that by over 100 K. Near or below the simulated amounts of Si*, DFT's layers rebuild the face or react, so their saturation is unsure, and a real face may go on reacting."}, {"member": "SiH4", "note": "None up to 923 K in rev-vdW-DF2, r²SCAN+rVV10, optB88-vdW and RPBE. As the precursor lands, a ligand already lets go of much of its hold on the metal, so its binding includes that, and its first barriers aren't those of the whole molecule. Whether a search finds such a form is partly chance, and can make similar precursors' binding differ by over 2 eV. The precursor's carbon has no sink in the model's main runs, so any that stays shuts the face, and limits the growth by assumption. A lack of deposition by the precursor alone, or a window's upper end, is therefore no sign that it's stable. In the other limit, if its carbon can also become graphite with no barrier, which may be too easy, the precursor alone first goes on depositing at 475 °C in rev-vdW-DF2. Only bare C atoms and chains become graphite, so any other fragments can jam the face, and delay that by over 100 K. Near or below the simulated amounts of Si*, DFT's layers rebuild the face or react, so their saturation is unsure, and a real face may go on reacting."}, {"member": "SiH4 and then H2", "note": "None up to 923 K in rev-vdW-DF2, r²SCAN+rVV10, optB88-vdW and RPBE. As the precursor lands, a ligand already lets go of much of its hold on the metal, so its binding includes that, and its first barriers aren't those of the whole molecule. Whether a search finds such a form is partly chance, and can make similar precursors' binding differ by over 2 eV. The precursor's carbon has no sink in the model's main runs, so any that stays shuts the face, and limits the growth by assumption. A lack of deposition by the precursor alone, or a window's upper end, is therefore no sign that it's stable. In the other limit, if its carbon can also become graphite with no barrier, which may be too easy, the precursor alone first goes on depositing at 475 °C in rev-vdW-DF2. Only bare C atoms and chains become graphite, so any other fragments can jam the face, and delay that by over 100 K. Near or below the simulated amounts of Si*, DFT's layers rebuild the face or react, so their saturation is unsure, and a real face may go on reacting."}, {"member": "SiHCl3 and then H2", "note": "With shared crowding, 398 K. The cycles already deposit from 373 K in rev-vdW-DF2 (solid SiO2), 373 K in r²SCAN+rVV10 (solid SiO2), 373 K in optB88-vdW (solid SiO2) and 398 K in RPBE (solid SiO2), and only the favouring of that solid keeps this from counting. How much of it would form wasn't calculated. At 275 °C rev-vdW-DF2 favours solid C after NiCp(NO), by 0.43 eV an atom; and C after SiHCl3, by 0.47 eV an atom. The model keeps such atoms on top, for another dose to remove, so a real film may be less pure, or that solid. As the precursor lands, a ligand already lets go of much of its hold on the metal, so its binding includes that, and its first barriers aren't those of the whole molecule. Whether a search finds such a form is partly chance, and can make similar precursors' binding differ by over 2 eV. The precursor's carbon has no sink in the model's main runs, so any that stays shuts the face, and limits the growth by assumption. A lack of deposition by the precursor alone, or a window's upper end, is therefore no sign that it's stable. In the other limit, if its carbon can also become graphite with no barrier, which may be too easy, the precursor alone first goes on depositing at 475 °C in rev-vdW-DF2. Only bare C atoms and chains become graphite, so any other fragments can jam the face, and delay that by over 100 K. At 175 °C in rev-vdW-DF2; 325 °C in r²SCAN+rVV10; 175 °C in optB88-vdW the cycles don't settle, but swing, and their mean is given. Such swings need the model's uniform layer, and may not be real. Up to 400 °C the film is etched as NiCl2 in only some functionals (325 to 400 °C in RPBE), so that may be their error. At 325 °C that gas's vapour pressure is about 1e-2 Pa in rev-vdW-DF2, 1e-7 Pa in r²SCAN+rVV10, 1e-3 Pa in optB88-vdW and 1e8 Pa in RPBE. In rev-vdW-DF2 at 200 to 400 °C a dose converts or removes nearly all of the main solid in the one layer within reach, so with a deeper reach it might go on.", "rev-vdW-DF2": 423.0, "r²SCAN+rVV10": 448.0, "optB88-vdW": 448.0, "RPBE": 498.0}], "agreement": {"margin": 25.0, "all methods but RPBE": {"on_each_member's_sign": {"agree": 3, "disagree": 0}, "on_each_pair's_order": {"agree": 0, "disagree": 0, "too_close_to_tell": 3}}, "all methods": {"on_each_member's_sign": {"agree": 3, "disagree": 0}, "on_each_pair's_order": {"agree": 0, "disagree": 0, "too_close_to_tell": 3}}, "r²SCAN+rVV10 against rev-vdW-DF2": {"on_each_member's_sign": {"agree": 3, "disagree": 0}, "on_each_pair's_order": {"agree": 0, "disagree": 0, "too_close_to_tell": 3}, "mean_difference": 25.0, "mean_absolute_difference_as_percent_of_the_mean_size": 5.9, "mean_absolute_difference_in_changes_between_members_as_percent_of_their_mean_size": null}, "optB88-vdW against rev-vdW-DF2": {"on_each_member's_sign": {"agree": 3, "disagree": 0}, "on_each_pair's_order": {"agree": 0, "disagree": 0, "too_close_to_tell": 3}, "mean_difference": 33.3, "mean_absolute_difference_as_percent_of_the_mean_size": 7.9, "mean_absolute_difference_in_changes_between_members_as_percent_of_their_mean_size": null}}}, {"quantity": "the width of the film's window of self-limited growth up to 400 °C, in K (25 for each temperature in it)", "methods_and_checks": ["Our own mean-field simulations of thermal ALD on one face of the film, every 25 °C from 50 to 650 °C, with rate constants from plane-wave DFT: rev-vdW-DF2's structures and vibrations, and each functional's single points. Doses are 10 Pa of the precursor for 2 s and 100 Pa of each co-reactant for 10 s. optB88-vdW is close kin to rev-vdW-DF2, and RPBE has no dispersion, which can give a molecule a false barrier to landing. The model has only the film's own surface and buries free carbon only where a quantity says so, so it can miss the decomposition that ends a real window. It assumes that by-products never return, so that an uphill cycle can run, that a dose of Si or B limits itself, and that just one layer of a compound film can react in a cycle, and mixes freely. It also assumes that H and a co-reactant's own species don't crowd the precursor's, though in DFT's layers they do. Many windows rest on that, so a note gives rev-vdW-DF2's value with shared crowding where it differs. Each cycle has its own list of steps, whose choice can change a carbon-bearing precursor's growth hundreds of times, and decide whether there is any. A full layer can jam, since a step's products need their whole size in it, which can give a false lack of growth. Growth can be very sensitive to those sizes: making one residue 7% smaller cut one cycle's a hundredfold, and giving fragments that differ only in H their own sizes, in place of one, moved some onsets by over 200 K, in several functionals alike. Growth counts as the film's where it's near its composition, the precursor doesn't go on depositing with its residues, and no one foreign solid stays favoured, with over one atom a nm² of its foreign elements on the face, through all the doses (in unlimited growth, the precursor's) of the last cycle, or of most of the last ones where they swing. One usually is after some dose, so a real film may be impure. Growth doesn't count as self-limited where a longer dose of the precursor, or of a co-reactant with Al or Zn, was found to raise the deposit steeply, to several layers. All four functionals put every checked deposition from a halide, a carbonyl or RuO4 too far uphill, by about half of its enthalpy's mean size, so a lack of growth, or etching, may be false even where they agree. This model missed our pass mark against published processes (70% of each outcome right, and temperatures within 50 K, better than guessing their median and 75% in order). So did an earlier version, whose cases guided its changes. It ran at its own doses, on flat faces, and is fitted to no case, but wasn't built blind to any. Growth counted, self-limited or not, at any temperature that the paper tried, unless one foreign solid stayed favoured. The figures are rev-vdW-DF2's. Its new cases are too few for a pass. Of 6 processes that grew the metal, it grew it in 3, but all of those are just old cases with one more dose. In 6 that grew an oxide or a nitride, it grew no metal, but nothing else either. For 7 precursors, its temperatures of decomposition were a mean 219 K from the published ones (42% of the absolute temperature; +162 K with its sign), or 120 K (23%; +40 K) if their carbon can become graphite, against 85 K for guessing their median. Many of the published ones are only upper bounds, and one is disputed. On the old cases, which are no test of the changes, it grew the metal in 19 of the 24 that did (RPBE in 4, and rev-vdW-DF2 in 2 if every adsorbate crowds every other), and wrongly in 3 of the 11 that didn't. It was off by 78 K (16%; +58 K) in 18 lowest reported temperatures of growth, against 47 K for guessing, and by 267 K (50%; +255 K) in 8 of decomposition, or 126 K (24%; +37 K) with graphite, against 86 K. Temperatures outside 50 to 650 °C count as those ends, and without graphite 9 of the 15 precursors didn't decompose below 650 °C. Most of the processes that grew the metal burn the ligands of Ru, Rh or Ir, and none confirms the model's growth from a chloride, or of a silicide or an aluminide. The model also missed our pass mark on published processes for Co, Cu, Ni, Pt, W and four nitrides, with no silicide or aluminide among them. They were listed beforehand, but the model was then changed after runs on closely related cycles, and a few weren't calculated. In rev-vdW-DF2 it grew the metal in 13 of 15 that did (7 if every adsorbate crowds every other, and 4 in RPBE), though two of those were only a Cu precursor's own decomposition. The count stayed at 13 until more of nitrogen's steps were added, which made it 14, but that came after these results had been seen, so the gain is no test. It grew the metal in just 2 of 12 more that had been set aside as poorer tests. It grew a conducting nitride in 2 of 10 that did, and only from 450 °C. Of 28 that gave an oxide, another nitride or nothing, it wrongly grew the conductor in 11 (4 with that crowding), and nothing in 14. With O₂ or O₃ as the only co-reactant, all 12 processes of Co, Cu, Ni and W really gave oxides, but it gave the metal in 7. It was off by a mean 122 K (23% of the absolute temperature; +89 K with its sign) in 11 lowest reported temperatures of growth, most of all on the nitrides, against 79 K for guessing their median. In 11 temperatures of decomposition, many only bounds and none on Cu or Ni, it was off by 264 K (51%; +264 K), or 135 K (26%; +84 K) with graphite, against 66 K. Those figures count as 650 °C the 2 that didn't grow below that, and the 7 that didn't decompose (1 with graphite)."], "members": [{"member": "Si2Cl6 and then H2", "note": "With shared crowding, 0 K. At 275 °C rev-vdW-DF2 favours solid C after NiCp(NO), by 0.43 eV an atom; and C after Si2Cl6, by 0.52 eV an atom. The model keeps such atoms on top, for another dose to remove, so a real film may be less pure, or that solid. As the precursor lands, a ligand already lets go of much of its hold on the metal, so its binding includes that, and its first barriers aren't those of the whole molecule. Whether a search finds such a form is partly chance, and can make similar precursors' binding differ by over 2 eV. The precursor's carbon has no sink in the model's main runs, so any that stays shuts the face, and limits the growth by assumption. A lack of deposition by the precursor alone, or a window's upper end, is therefore no sign that it's stable. In the other limit, if its carbon can also become graphite with no barrier, which may be too easy, the precursor alone first goes on depositing at 475 °C in rev-vdW-DF2. Only bare C atoms and chains become graphite, so any other fragments can jam the face, and delay that by over 100 K. In rev-vdW-DF2 at 275 °C more of the metal goes into Ni31Si12 than into Ni2Si. It counts as the film because the whole deposit is within 9 at.% of its composition. At 125 °C in r²SCAN+rVV10; 375 °C in optB88-vdW the cycles don't settle, but swing, and their mean is given. Such swings need the model's uniform layer, and may not be real. In rev-vdW-DF2 at 200 to 225 °C a dose converts or removes nearly all of the main solid in the one layer within reach, so with a deeper reach it might go on.", "rev-vdW-DF2": 275.0, "r²SCAN+rVV10": 250.0, "optB88-vdW": 250.0, "RPBE": 0.0}, {"member": "Si2H6", "note": "As the precursor lands, a ligand already lets go of much of its hold on the metal, so its binding includes that, and its first barriers aren't those of the whole molecule. Whether a search finds such a form is partly chance, and can make similar precursors' binding differ by over 2 eV. The precursor's carbon has no sink in the model's main runs, so any that stays shuts the face, and limits the growth by assumption. A lack of deposition by the precursor alone, or a window's upper end, is therefore no sign that it's stable. In the other limit, if its carbon can also become graphite with no barrier, which may be too easy, the precursor alone first goes on depositing at 475 °C in rev-vdW-DF2. Only bare C atoms and chains become graphite, so any other fragments can jam the face, and delay that by over 100 K. Near or below the simulated amounts of Si*, DFT's layers rebuild the face or react, so their saturation is unsure, and a real face may go on reacting.", "rev-vdW-DF2": 0.0, "r²SCAN+rVV10": 0.0, "optB88-vdW": 0.0, "RPBE": 0.0}, {"member": "Si3H8", "note": "As the precursor lands, a ligand already lets go of much of its hold on the metal, so its binding includes that, and its first barriers aren't those of the whole molecule. Whether a search finds such a form is partly chance, and can make similar precursors' binding differ by over 2 eV. The precursor's carbon has no sink in the model's main runs, so any that stays shuts the face, and limits the growth by assumption. A lack of deposition by the precursor alone, or a window's upper end, is therefore no sign that it's stable. In the other limit, if its carbon can also become graphite with no barrier, which may be too easy, the precursor alone first goes on depositing at 475 °C in rev-vdW-DF2. Only bare C atoms and chains become graphite, so any other fragments can jam the face, and delay that by over 100 K. Near or below the simulated amounts of Si*, DFT's layers rebuild the face or react, so their saturation is unsure, and a real face may go on reacting.", "rev-vdW-DF2": 0.0, "r²SCAN+rVV10": 0.0, "optB88-vdW": 0.0, "RPBE": 0.0}, {"member": "SiCl4 and then H2", "note": "With shared crowding, 0 K. At 275 °C rev-vdW-DF2 favours solid C after NiCp(NO), by 0.44 eV an atom; and C after SiCl4, by 0.52 eV an atom. The model keeps such atoms on top, for another dose to remove, so a real film may be less pure, or that solid. As the precursor lands, a ligand already lets go of much of its hold on the metal, so its binding includes that, and its first barriers aren't those of the whole molecule. Whether a search finds such a form is partly chance, and can make similar precursors' binding differ by over 2 eV. The precursor's carbon has no sink in the model's main runs, so any that stays shuts the face, and limits the growth by assumption. A lack of deposition by the precursor alone, or a window's upper end, is therefore no sign that it's stable. In the other limit, if its carbon can also become graphite with no barrier, which may be too easy, the precursor alone first goes on depositing at 475 °C in rev-vdW-DF2. Only bare C atoms and chains become graphite, so any other fragments can jam the face, and delay that by over 100 K. In rev-vdW-DF2 at 275 °C more of the metal goes into Ni3Si than into Ni2Si. It counts as the film because the whole deposit is within 9 at.% of its composition. At 125 °C in r²SCAN+rVV10 the cycles don't settle, but swing, and their mean is given. Such swings need the model's uniform layer, and may not be real. In rev-vdW-DF2 at 200 and 250 °C a dose converts or removes nearly all of the main solid in the one layer within reach, so with a deeper reach it might go on.", "rev-vdW-DF2": 250.0, "r²SCAN+rVV10": 50.0, "optB88-vdW": 50.0, "RPBE": 0.0}, {"member": "SiH2Cl2", "note": "As the precursor lands, a ligand already lets go of much of its hold on the metal, so its binding includes that, and its first barriers aren't those of the whole molecule. Whether a search finds such a form is partly chance, and can make similar precursors' binding differ by over 2 eV. The precursor's carbon has no sink in the model's main runs, so any that stays shuts the face, and limits the growth by assumption. A lack of deposition by the precursor alone, or a window's upper end, is therefore no sign that it's stable. In the other limit, if its carbon can also become graphite with no barrier, which may be too easy, the precursor alone first goes on depositing at 475 °C in rev-vdW-DF2. Only bare C atoms and chains become graphite, so any other fragments can jam the face, and delay that by over 100 K. ", "rev-vdW-DF2": 0.0, "r²SCAN+rVV10": 0.0, "optB88-vdW": 0.0, "RPBE": 0.0}, {"member": "SiH2I2", "note": "As the precursor lands, a ligand already lets go of much of its hold on the metal, so its binding includes that, and its first barriers aren't those of the whole molecule. Whether a search finds such a form is partly chance, and can make similar precursors' binding differ by over 2 eV. The precursor's carbon has no sink in the model's main runs, so any that stays shuts the face, and limits the growth by assumption. A lack of deposition by the precursor alone, or a window's upper end, is therefore no sign that it's stable. In the other limit, if its carbon can also become graphite with no barrier, which may be too easy, the precursor alone first goes on depositing at 475 °C in rev-vdW-DF2. Only bare C atoms and chains become graphite, so any other fragments can jam the face, and delay that by over 100 K. Near or below the simulated amounts of Si*, DFT's layers rebuild the face or react, so their saturation is unsure, and a real face may go on reacting.", "rev-vdW-DF2": 0.0, "r²SCAN+rVV10": 0.0, "optB88-vdW": 0.0, "RPBE": 0.0}, {"member": "SiH3CH3", "note": "As the precursor lands, a ligand already lets go of much of its hold on the metal, so its binding includes that, and its first barriers aren't those of the whole molecule. Whether a search finds such a form is partly chance, and can make similar precursors' binding differ by over 2 eV. The precursor's carbon has no sink in the model's main runs, so any that stays shuts the face, and limits the growth by assumption. A lack of deposition by the precursor alone, or a window's upper end, is therefore no sign that it's stable. In the other limit, if its carbon can also become graphite with no barrier, which may be too easy, the precursor alone first goes on depositing at 475 °C in rev-vdW-DF2. Only bare C atoms and chains become graphite, so any other fragments can jam the face, and delay that by over 100 K. Near or below the simulated amounts of Si*, DFT's layers rebuild the face or react, so their saturation is unsure, and a real face may go on reacting.", "rev-vdW-DF2": 0.0, "r²SCAN+rVV10": 0.0, "optB88-vdW": 0.0, "RPBE": 0.0}, {"member": "SiH3Cl", "note": "As the precursor lands, a ligand already lets go of much of its hold on the metal, so its binding includes that, and its first barriers aren't those of the whole molecule. Whether a search finds such a form is partly chance, and can make similar precursors' binding differ by over 2 eV. The precursor's carbon has no sink in the model's main runs, so any that stays shuts the face, and limits the growth by assumption. A lack of deposition by the precursor alone, or a window's upper end, is therefore no sign that it's stable. In the other limit, if its carbon can also become graphite with no barrier, which may be too easy, the precursor alone first goes on depositing at 475 °C in rev-vdW-DF2. Only bare C atoms and chains become graphite, so any other fragments can jam the face, and delay that by over 100 K. Near or below the simulated amounts of Si* and SiCl*, DFT's layers rebuild the face or react, so their saturation is unsure, and a real face may go on reacting.", "rev-vdW-DF2": 0.0, "r²SCAN+rVV10": 0.0, "optB88-vdW": 0.0, "RPBE": 0.0}, {"member": "SiH3N(CH3)2", "note": "As the precursor lands, a ligand already lets go of much of its hold on the metal, so its binding includes that, and its first barriers aren't those of the whole molecule. Whether a search finds such a form is partly chance, and can make similar precursors' binding differ by over 2 eV. The precursor's carbon has no sink in the model's main runs, so any that stays shuts the face, and limits the growth by assumption. A lack of deposition by the precursor alone, or a window's upper end, is therefore no sign that it's stable. In the other limit, if its carbon can also become graphite with no barrier, which may be too easy, the precursor alone first goes on depositing at 475 °C in rev-vdW-DF2. Only bare C atoms and chains become graphite, so any other fragments can jam the face, and delay that by over 100 K. Near or below the simulated amounts of Si*, DFT's layers rebuild the face or react, so their saturation is unsure, and a real face may go on reacting.", "rev-vdW-DF2": 0.0, "r²SCAN+rVV10": 0.0, "optB88-vdW": 0.0, "RPBE": 0.0}, {"member": "SiH4", "note": "As the precursor lands, a ligand already lets go of much of its hold on the metal, so its binding includes that, and its first barriers aren't those of the whole molecule. Whether a search finds such a form is partly chance, and can make similar precursors' binding differ by over 2 eV. The precursor's carbon has no sink in the model's main runs, so any that stays shuts the face, and limits the growth by assumption. A lack of deposition by the precursor alone, or a window's upper end, is therefore no sign that it's stable. In the other limit, if its carbon can also become graphite with no barrier, which may be too easy, the precursor alone first goes on depositing at 475 °C in rev-vdW-DF2. Only bare C atoms and chains become graphite, so any other fragments can jam the face, and delay that by over 100 K. Near or below the simulated amounts of Si*, DFT's layers rebuild the face or react, so their saturation is unsure, and a real face may go on reacting.", "rev-vdW-DF2": 0.0, "r²SCAN+rVV10": 0.0, "optB88-vdW": 0.0, "RPBE": 0.0}, {"member": "SiH4 and then H2", "note": "As the precursor lands, a ligand already lets go of much of its hold on the metal, so its binding includes that, and its first barriers aren't those of the whole molecule. Whether a search finds such a form is partly chance, and can make similar precursors' binding differ by over 2 eV. The precursor's carbon has no sink in the model's main runs, so any that stays shuts the face, and limits the growth by assumption. A lack of deposition by the precursor alone, or a window's upper end, is therefore no sign that it's stable. In the other limit, if its carbon can also become graphite with no barrier, which may be too easy, the precursor alone first goes on depositing at 475 °C in rev-vdW-DF2. Only bare C atoms and chains become graphite, so any other fragments can jam the face, and delay that by over 100 K. Near or below the simulated amounts of Si*, DFT's layers rebuild the face or react, so their saturation is unsure, and a real face may go on reacting.", "rev-vdW-DF2": 0.0, "r²SCAN+rVV10": 0.0, "optB88-vdW": 0.0, "RPBE": 0.0}, {"member": "SiHCl3 and then H2", "note": "With shared crowding, 300 K. At 275 °C rev-vdW-DF2 favours solid C after NiCp(NO), by 0.43 eV an atom; and C after SiHCl3, by 0.47 eV an atom. The model keeps such atoms on top, for another dose to remove, so a real film may be less pure, or that solid. As the precursor lands, a ligand already lets go of much of its hold on the metal, so its binding includes that, and its first barriers aren't those of the whole molecule. Whether a search finds such a form is partly chance, and can make similar precursors' binding differ by over 2 eV. The precursor's carbon has no sink in the model's main runs, so any that stays shuts the face, and limits the growth by assumption. A lack of deposition by the precursor alone, or a window's upper end, is therefore no sign that it's stable. In the other limit, if its carbon can also become graphite with no barrier, which may be too easy, the precursor alone first goes on depositing at 475 °C in rev-vdW-DF2. Only bare C atoms and chains become graphite, so any other fragments can jam the face, and delay that by over 100 K. At 175 °C in rev-vdW-DF2; 325 °C in r²SCAN+rVV10; 175 °C in optB88-vdW the cycles don't settle, but swing, and their mean is given. Such swings need the model's uniform layer, and may not be real. Up to 400 °C the film is etched as NiCl2 in only some functionals (325 to 400 °C in RPBE), so that may be their error. At 325 °C that gas's vapour pressure is about 1e-2 Pa in rev-vdW-DF2, 1e-7 Pa in r²SCAN+rVV10, 1e-3 Pa in optB88-vdW and 1e8 Pa in RPBE. In rev-vdW-DF2 at 200 to 400 °C a dose converts or removes nearly all of the main solid in the one layer within reach, so with a deeper reach it might go on.", "rev-vdW-DF2": 275.0, "r²SCAN+rVV10": 250.0, "optB88-vdW": 250.0, "RPBE": 100.0}], "agreement": {"margin": 25.0, "all methods but RPBE": {"on_each_member's_sign": {"agree": 3, "disagree": 0, "too_close_to_tell": 9}, "on_each_pair's_order": {"agree": 27, "disagree": 0, "too_close_to_tell": 39}}, "all methods": {"on_each_member's_sign": {"agree": 1, "disagree": 0, "too_close_to_tell": 11}, "on_each_pair's_order": {"agree": 9, "disagree": 0, "too_close_to_tell": 57}}, "r²SCAN+rVV10 against rev-vdW-DF2": {"on_each_member's_sign": {"agree": 3, "disagree": 0, "too_close_to_tell": 9}, "on_each_pair's_order": {"agree": 27, "disagree": 0, "too_close_to_tell": 39}, "mean_difference": -20.8, "mean_absolute_difference_as_percent_of_the_mean_size": 31.2, "mean_absolute_difference_in_changes_between_members_as_percent_of_their_mean_size": 35.9}, "optB88-vdW against rev-vdW-DF2": {"on_each_member's_sign": {"agree": 3, "disagree": 0, "too_close_to_tell": 9}, "on_each_pair's_order": {"agree": 27, "disagree": 0, "too_close_to_tell": 39}, "mean_difference": -20.8, "mean_absolute_difference_as_percent_of_the_mean_size": 31.2, "mean_absolute_difference_in_changes_between_members_as_percent_of_their_mean_size": 35.9}, "RPBE against rev-vdW-DF2": {"on_each_member's_sign": {"agree": 1, "disagree": 0, "too_close_to_tell": 11}, "on_each_pair's_order": {"agree": 9, "disagree": 0, "too_close_to_tell": 57}, "mean_difference": -58.3, "mean_absolute_difference_as_percent_of_the_mean_size": 87.5, "mean_absolute_difference_in_changes_between_members_as_percent_of_their_mean_size": 89.7}}}]}